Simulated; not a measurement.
{"series": "Wet etching by OH⁻, with 2 further water molecules: M(OH)₂ with two M′H₃ groups, one of which leaves", "what_changes": "the elements M and M′", "about": "These values are gathered from the members' own records, and the series may have further members that aren't given here. A pair of members is compared in the methods that have both. The methods disagree on it if two put it in opposite orders, each by more than any stated margin, and it's otherwise too close to tell if one is within that margin. Signs are counted likewise. A percentage is null where the mean size is within the margin. Agreement between methods doesn't show that they're right.", "quantities": [{"quantity": "the free-energy barrier at 25 °C, in kJ/mol, as the largest rise from the separate reactants, their complex or an intermediate", "methods_and_checks": ["Each cluster is a free molecule, whose name gives the bond that breaks after a dash, or as atoms 1 and 2 of its SMILES, and one step's rate isn't a film's etch rate. The functionals' values are def2-TZVPD single points by PySCF 2.15.1, in SMD water unless another continuum is named, on B3LYP-D4's structures, which a learned potential proposed, and with B3LYP-D4's vibrations. Any CCSD(T) is Psi4 1.11's DLPNO, with MP2's correction to the basis limit and ωB97M-V's solvation. The separate reactants are the cluster alone, and the etchant with its waters, each at 1 mol/L but for water, which is pure. Every method's barrier is along the path whose top is the lowest found by ωB97M-V, though it may start from a minimum beside that path, and every method's highest free energy is on that same path, which needn't be the lowest by the other methods. These calculations missed their check against measurements. ωB97M-V's barriers are 13 kJ/mol (17%) off on average for molecules in water, and order 49 of 53 clearly different pairs rightly, but its differences are about as far off as the measured ones are large. Against films' etch rates it's 27 kJ/mol (30%) off for Si, Ge and their compounds, and 44 (54%) too low for metals' oxides. It orders only 24 of 35 clear pairs of films rightly, and wrongly makes nitride faster than silica in dilute HF, and Ge slower than Si in H₂O₂.", "Water's own path also runs in such a bath, so a barrier above water's doesn't mean that this etchant slows the step."], "members": [{"member": "Si(SiH₃)(OH)₂–SiH₃", "note": "Associative.", "ωB97M-V": 44.1, "PBE0-D3(BJ)": 51.5, "r²SCAN-D4": 49.4, "LC-ωPBE-D3(BJ)": 45.8, "CCSD(T)": 52.6, "ωB97M-V in C-PCM": 44.3}, {"member": "Si(GeH₃)(OH)₂–GeH₃", "note": "Associative.", "ωB97M-V": 51.9, "PBE0-D3(BJ)": 58.6, "r²SCAN-D4": 55.7, "LC-ωPBE-D3(BJ)": 53.5, "ωB97M-V in C-PCM": 50.2}, {"member": "Ge(SiH₃)(OH)₂–SiH₃", "note": "Associative.", "ωB97M-V": 64.2, "PBE0-D3(BJ)": 61.4, "r²SCAN-D4": 60.4, "LC-ωPBE-D3(BJ)": 74.8, "ωB97M-V in C-PCM": 50.7}, {"member": "Ge(GeH₃)(OH)₂–GeH₃", "note": "Associative.", "ωB97M-V": 62.0, "PBE0-D3(BJ)": 63.2, "r²SCAN-D4": 51.8, "LC-ωPBE-D3(BJ)": 70.4, "ωB97M-V in C-PCM": 50.8}], "agreement": {"margin": 4.0, "all methods": {"on_each_member's_sign": {"agree": 4, "disagree": 0}, "on_each_pair's_order": {"agree": 2, "disagree": 0, "too_close_to_tell": 4}}, "PBE0-D3(BJ) against ωB97M-V": {"on_each_member's_sign": {"agree": 4, "disagree": 0}, "on_each_pair's_order": {"agree": 4, "disagree": 0, "too_close_to_tell": 2}, "mean_difference": 3.12, "mean_absolute_difference_as_percent_of_the_mean_size": 8.1, "mean_absolute_difference_in_changes_between_members_as_percent_of_their_mean_size": 51.3}, "r²SCAN-D4 against ωB97M-V": {"on_each_member's_sign": {"agree": 4, "disagree": 0}, "on_each_pair's_order": {"agree": 3, "disagree": 0, "too_close_to_tell": 3}, "mean_difference": -1.23, "mean_absolute_difference_as_percent_of_the_mean_size": 10.4, "mean_absolute_difference_in_changes_between_members_as_percent_of_their_mean_size": 76.8}, "LC-ωPBE-D3(BJ) against ωB97M-V": {"on_each_member's_sign": {"agree": 4, "disagree": 0}, "on_each_pair's_order": {"agree": 5, "disagree": 0, "too_close_to_tell": 1}, "mean_difference": 5.57, "mean_absolute_difference_as_percent_of_the_mean_size": 10.0, "mean_absolute_difference_in_changes_between_members_as_percent_of_their_mean_size": 47.9}, "ωB97M-V in C-PCM against ωB97M-V": {"on_each_member's_sign": {"agree": 4, "disagree": 0}, "on_each_pair's_order": {"agree": 3, "disagree": 0, "too_close_to_tell": 3}, "mean_difference": -6.55, "mean_absolute_difference_as_percent_of_the_mean_size": 12.0, "mean_absolute_difference_in_changes_between_members_as_percent_of_their_mean_size": 71.9}}}, {"quantity": "the path's highest free energy above the separate reactants at 25 °C, in kJ/mol", "methods_and_checks": ["Each cluster is a free molecule, whose name gives the bond that breaks after a dash, or as atoms 1 and 2 of its SMILES, and one step's rate isn't a film's etch rate. The functionals' values are def2-TZVPD single points by PySCF 2.15.1, in SMD water unless another continuum is named, on B3LYP-D4's structures, which a learned potential proposed, and with B3LYP-D4's vibrations. Any CCSD(T) is Psi4 1.11's DLPNO, with MP2's correction to the basis limit and ωB97M-V's solvation. The separate reactants are the cluster alone, and the etchant with its waters, each at 1 mol/L but for water, which is pure. Every method's barrier is along the path whose top is the lowest found by ωB97M-V, though it may start from a minimum beside that path, and every method's highest free energy is on that same path, which needn't be the lowest by the other methods. These calculations missed their check against measurements. ωB97M-V's barriers are 13 kJ/mol (17%) off on average for molecules in water, and order 49 of 53 clearly different pairs rightly, but its differences are about as far off as the measured ones are large. Against films' etch rates it's 27 kJ/mol (30%) off for Si, Ge and their compounds, and 44 (54%) too low for metals' oxides. It orders only 24 of 35 clear pairs of films rightly, and wrongly makes nitride faster than silica in dilute HF, and Ge slower than Si in H₂O₂.", "Water's own path also runs in such a bath, so a barrier above water's doesn't mean that this etchant slows the step."], "members": [{"member": "Si(SiH₃)(OH)₂–SiH₃", "ωB97M-V": 20.1, "PBE0-D3(BJ)": 24.6, "r²SCAN-D4": 18.6, "LC-ωPBE-D3(BJ)": 26.4, "CCSD(T)": 26.5, "ωB97M-V in C-PCM": 11.3}, {"member": "Si(GeH₃)(OH)₂–GeH₃", "ωB97M-V": 27.9, "PBE0-D3(BJ)": 31.7, "r²SCAN-D4": 24.8, "LC-ωPBE-D3(BJ)": 34.6, "ωB97M-V in C-PCM": 14.8}, {"member": "Ge(SiH₃)(OH)₂–SiH₃", "ωB97M-V": 64.2, "PBE0-D3(BJ)": 61.4, "r²SCAN-D4": 58.3, "LC-ωPBE-D3(BJ)": 74.8, "ωB97M-V in C-PCM": 49.5}, {"member": "Ge(GeH₃)(OH)₂–GeH₃", "ωB97M-V": 60.2, "PBE0-D3(BJ)": 57.2, "r²SCAN-D4": 42.7, "LC-ωPBE-D3(BJ)": 68.6, "ωB97M-V in C-PCM": 41.3}], "agreement": {"margin": 4.0, "all methods": {"on_each_member's_sign": {"agree": 4, "disagree": 0}, "on_each_pair's_order": {"agree": 4, "disagree": 0, "too_close_to_tell": 2}}, "PBE0-D3(BJ) against ωB97M-V": {"on_each_member's_sign": {"agree": 4, "disagree": 0}, "on_each_pair's_order": {"agree": 5, "disagree": 0, "too_close_to_tell": 1}, "mean_difference": 0.625, "mean_absolute_difference_as_percent_of_the_mean_size": 8.2, "mean_absolute_difference_in_changes_between_members_as_percent_of_their_mean_size": 17.7}, "r²SCAN-D4 against ωB97M-V": {"on_each_member's_sign": {"agree": 4, "disagree": 0}, "on_each_pair's_order": {"agree": 5, "disagree": 0, "too_close_to_tell": 1}, "mean_difference": -7.0, "mean_absolute_difference_as_percent_of_the_mean_size": 16.2, "mean_absolute_difference_in_changes_between_members_as_percent_of_their_mean_size": 30.9}, "LC-ωPBE-D3(BJ) against ωB97M-V": {"on_each_member's_sign": {"agree": 4, "disagree": 0}, "on_each_pair's_order": {"agree": 5, "disagree": 0, "too_close_to_tell": 1}, "mean_difference": 8.0, "mean_absolute_difference_as_percent_of_the_mean_size": 18.6, "mean_absolute_difference_in_changes_between_members_as_percent_of_their_mean_size": 8.9}, "ωB97M-V in C-PCM against ωB97M-V": {"on_each_member's_sign": {"agree": 4, "disagree": 0}, "on_each_pair's_order": {"agree": 4, "disagree": 0, "too_close_to_tell": 2}, "mean_difference": -13.9, "mean_absolute_difference_as_percent_of_the_mean_size": 32.2, "mean_absolute_difference_in_changes_between_members_as_percent_of_their_mean_size": 19.4}}}]}